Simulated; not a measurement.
{"step": "HCO* → CH* + O*", "face": "NiAl(100)", "method": "r²SCAN+rVV10 single points in two plane-wave PAW programs, our DFT code and VASP 6.6.1 (at 600 eV, mostly on its GW or hard potentials, with real-space projectors and from a rough start in RPBE), on a saddle and the minima on its two sides, as rev-vdW-DF2 made them from a learned potential's path. They share the slab of 84 atoms, the k-mesh and the smearing. Both values are without spin, so that they can be compared. rev-vdW-DF2 found no moment at the saddle, though r²SCAN may have a lower, magnetic state. The minima needn't be the lowest states of the reactants and products, and a star marks what is adsorbed. This tests the programs, and says nothing of the functional's own error.", "bonded": {"before": "C to 2 Al; O to 2 Al", "top": "C to 2 Al; O to 2 Al", "after": "C to 4 Al; O to 2 Al"}, "top_above_the_minimum_before_it_eV": {"our DFT code": 0.458, "VASP": 0.45, "difference": "0.008 eV, 1.8% of their mean size"}, "top_above_the_minimum_after_it_eV": {"our DFT code": 1.51, "VASP": 1.514, "difference": "0.004 eV, 0.3% of their mean size"}, "run_times": ["r²SCAN+rVV10 single point on a slab in our DFT code, with a search for lower electronic states, 3 runs (87 atoms): 86 to 173 s each on 16 vCPUs (AMD EPYC, Intel Xeon)."]}